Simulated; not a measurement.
{"series": "Wet etching by HF₂⁻, with 3 further water molecules: Si–NH₂, with NH₂ or NHSiH₃ on the centre", "what_changes": "the number of NHSiH₃ groups on the centre", "about": "These values are gathered from the members' own records, and the series may have further members that aren't given here. A pair of members is compared in the methods that have both. The methods disagree on it if two put it in opposite orders, each by more than any stated margin, and it's otherwise too close to tell if one is within that margin. Signs are counted likewise. A percentage is null where the mean size is within the margin. Agreement between methods doesn't show that they're right.", "quantities": [{"quantity": "the free-energy barrier at 25 °C, in kJ/mol, as the largest rise from the separate reactants, their complex or an intermediate", "methods_and_checks": ["Each cluster is a free molecule, whose name gives the bond that breaks after a dash, or as atoms 1 and 2 of its SMILES, and one step's rate isn't a film's etch rate. The functionals' values are def2-TZVPD single points by PySCF 2.15.1, in SMD water unless another continuum is named, on B3LYP-D4's structures, which a learned potential proposed, and with B3LYP-D4's vibrations. Any CCSD(T) is Psi4 1.11's DLPNO, with MP2's correction to the basis limit and ωB97M-V's solvation. The separate reactants are the cluster alone, and the etchant with its waters, each at 1 mol/L but for water, which is pure. Every method's barrier is along the path whose top is the lowest found by ωB97M-V, though it may start from a minimum beside that path, and every method's highest free energy is on that same path, which needn't be the lowest by the other methods. These calculations missed their check against measurements. ωB97M-V's barriers are 13 kJ/mol (17%) off on average for molecules in water, and order 49 of 53 clearly different pairs rightly, but its differences are about as far off as the measured ones are large. Against films' etch rates it's 27 kJ/mol (30%) off for Si, Ge and their compounds, and 44 (54%) too low for metals' oxides. It orders only 24 of 35 clear pairs of films rightly, and wrongly makes nitride faster than silica in dilute HF, and Ge slower than Si in H₂O₂."], "members": [{"member": "Si(NH₂)₃–NH₂", "note": "Associative.", "ωB97M-V": 41.7, "PBE0-D3(BJ)": 41.7, "r²SCAN-D4": 31.6, "LC-ωPBE-D3(BJ)": 42.9, "CCSD(T)": 50.6, "ωB97M-V in C-PCM": 55.3}, {"member": "Si(NHSiH₃)(NH₂)₂–NH₂", "note": "Associative.", "ωB97M-V": 37.1, "PBE0-D3(BJ)": 40.4, "r²SCAN-D4": 28.5, "LC-ωPBE-D3(BJ)": 40.1, "ωB97M-V in C-PCM": 51.7}, {"member": "Si(NHSiH₃)₂(NH₂)–NH₂", "note": "Associative.", "ωB97M-V": 42.4, "PBE0-D3(BJ)": 44.4, "r²SCAN-D4": 33.2, "LC-ωPBE-D3(BJ)": 45.4, "CCSD(T)": 52.7, "ωB97M-V in C-PCM": 56.6}, {"member": "Si(NHSiH₃)₃–NH₂", "note": "Associative.", "ωB97M-V": 44.1, "PBE0-D3(BJ)": 49.3, "r²SCAN-D4": 34.3, "LC-ωPBE-D3(BJ)": 50.3, "CCSD(T)": 55.9, "ωB97M-V in C-PCM": 54.9}], "agreement": {"margin": 4.0, "all methods": {"on_each_member's_sign": {"agree": 4, "disagree": 0}, "on_each_pair's_order": {"agree": 0, "disagree": 0, "too_close_to_tell": 6}}, "PBE0-D3(BJ) against ωB97M-V": {"on_each_member's_sign": {"agree": 4, "disagree": 0}, "on_each_pair's_order": {"agree": 1, "disagree": 0, "too_close_to_tell": 5}, "mean_difference": 2.62, "mean_absolute_difference_as_percent_of_the_mean_size": 6.4, "mean_absolute_difference_in_changes_between_members_as_percent_of_their_mean_size": null}, "r²SCAN-D4 against ωB97M-V": {"on_each_member's_sign": {"agree": 4, "disagree": 0}, "on_each_pair's_order": {"agree": 2, "disagree": 0, "too_close_to_tell": 4}, "mean_difference": -9.43, "mean_absolute_difference_as_percent_of_the_mean_size": 22.8, "mean_absolute_difference_in_changes_between_members_as_percent_of_their_mean_size": null}, "LC-ωPBE-D3(BJ) against ωB97M-V": {"on_each_member's_sign": {"agree": 4, "disagree": 0}, "on_each_pair's_order": {"agree": 2, "disagree": 0, "too_close_to_tell": 4}, "mean_difference": 3.35, "mean_absolute_difference_as_percent_of_the_mean_size": 8.1, "mean_absolute_difference_in_changes_between_members_as_percent_of_their_mean_size": null}, "ωB97M-V in C-PCM against ωB97M-V": {"on_each_member's_sign": {"agree": 4, "disagree": 0}, "on_each_pair's_order": {"agree": 1, "disagree": 0, "too_close_to_tell": 5}, "mean_difference": 13.3, "mean_absolute_difference_as_percent_of_the_mean_size": 32.2, "mean_absolute_difference_in_changes_between_members_as_percent_of_their_mean_size": null}, "CCSD(T) against ωB97M-V": {"on_each_member's_sign": {"agree": 3, "disagree": 0}, "on_each_pair's_order": {"agree": 0, "disagree": 0, "too_close_to_tell": 3}, "mean_difference": 10.3, "mean_absolute_difference_as_percent_of_the_mean_size": 24.2, "mean_absolute_difference_in_changes_between_members_as_percent_of_their_mean_size": null}}}, {"quantity": "the path's highest free energy above the separate reactants at 25 °C, in kJ/mol", "methods_and_checks": ["Each cluster is a free molecule, whose name gives the bond that breaks after a dash, or as atoms 1 and 2 of its SMILES, and one step's rate isn't a film's etch rate. The functionals' values are def2-TZVPD single points by PySCF 2.15.1, in SMD water unless another continuum is named, on B3LYP-D4's structures, which a learned potential proposed, and with B3LYP-D4's vibrations. Any CCSD(T) is Psi4 1.11's DLPNO, with MP2's correction to the basis limit and ωB97M-V's solvation. The separate reactants are the cluster alone, and the etchant with its waters, each at 1 mol/L but for water, which is pure. Every method's barrier is along the path whose top is the lowest found by ωB97M-V, though it may start from a minimum beside that path, and every method's highest free energy is on that same path, which needn't be the lowest by the other methods. These calculations missed their check against measurements. ωB97M-V's barriers are 13 kJ/mol (17%) off on average for molecules in water, and order 49 of 53 clearly different pairs rightly, but its differences are about as far off as the measured ones are large. Against films' etch rates it's 27 kJ/mol (30%) off for Si, Ge and their compounds, and 44 (54%) too low for metals' oxides. It orders only 24 of 35 clear pairs of films rightly, and wrongly makes nitride faster than silica in dilute HF, and Ge slower than Si in H₂O₂."], "members": [{"member": "Si(NH₂)₃–NH₂", "ωB97M-V": 41.7, "PBE0-D3(BJ)": 41.7, "r²SCAN-D4": 31.6, "LC-ωPBE-D3(BJ)": 42.9, "CCSD(T)": 50.6, "ωB97M-V in C-PCM": 55.3}, {"member": "Si(NHSiH₃)(NH₂)₂–NH₂", "ωB97M-V": 37.1, "PBE0-D3(BJ)": 40.4, "r²SCAN-D4": 28.5, "LC-ωPBE-D3(BJ)": 40.1, "ωB97M-V in C-PCM": 51.7}, {"member": "Si(NHSiH₃)₂(NH₂)–NH₂", "ωB97M-V": 42.4, "PBE0-D3(BJ)": 44.4, "r²SCAN-D4": 33.2, "LC-ωPBE-D3(BJ)": 45.4, "CCSD(T)": 52.7, "ωB97M-V in C-PCM": 56.6}, {"member": "Si(NHSiH₃)₃–NH₂", "ωB97M-V": 44.1, "PBE0-D3(BJ)": 49.3, "r²SCAN-D4": 34.3, "LC-ωPBE-D3(BJ)": 50.3, "CCSD(T)": 55.9, "ωB97M-V in C-PCM": 54.9}], "agreement": {"margin": 4.0, "all methods": {"on_each_member's_sign": {"agree": 4, "disagree": 0}, "on_each_pair's_order": {"agree": 0, "disagree": 0, "too_close_to_tell": 6}}, "PBE0-D3(BJ) against ωB97M-V": {"on_each_member's_sign": {"agree": 4, "disagree": 0}, "on_each_pair's_order": {"agree": 1, "disagree": 0, "too_close_to_tell": 5}, "mean_difference": 2.62, "mean_absolute_difference_as_percent_of_the_mean_size": 6.4, "mean_absolute_difference_in_changes_between_members_as_percent_of_their_mean_size": null}, "r²SCAN-D4 against ωB97M-V": {"on_each_member's_sign": {"agree": 4, "disagree": 0}, "on_each_pair's_order": {"agree": 2, "disagree": 0, "too_close_to_tell": 4}, "mean_difference": -9.43, "mean_absolute_difference_as_percent_of_the_mean_size": 22.8, "mean_absolute_difference_in_changes_between_members_as_percent_of_their_mean_size": null}, "LC-ωPBE-D3(BJ) against ωB97M-V": {"on_each_member's_sign": {"agree": 4, "disagree": 0}, "on_each_pair's_order": {"agree": 2, "disagree": 0, "too_close_to_tell": 4}, "mean_difference": 3.35, "mean_absolute_difference_as_percent_of_the_mean_size": 8.1, "mean_absolute_difference_in_changes_between_members_as_percent_of_their_mean_size": null}, "ωB97M-V in C-PCM against ωB97M-V": {"on_each_member's_sign": {"agree": 4, "disagree": 0}, "on_each_pair's_order": {"agree": 1, "disagree": 0, "too_close_to_tell": 5}, "mean_difference": 13.3, "mean_absolute_difference_as_percent_of_the_mean_size": 32.2, "mean_absolute_difference_in_changes_between_members_as_percent_of_their_mean_size": null}, "CCSD(T) against ωB97M-V": {"on_each_member's_sign": {"agree": 3, "disagree": 0}, "on_each_pair's_order": {"agree": 0, "disagree": 0, "too_close_to_tell": 3}, "mean_difference": 10.3, "mean_absolute_difference_as_percent_of_the_mean_size": 24.2, "mean_absolute_difference_in_changes_between_members_as_percent_of_their_mean_size": null}}}]}